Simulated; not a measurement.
{"property": "ideal tensile strength", "host": "Rh2Si", "host_structure": "Co2Si-type", "load": "tension along [1 0 0]", "series": ["Ideal strengths of Co2Si-type Rh2Si", "The ideal strength of Co2Si-type crystals in tension along [1 0 0]"], "definition": "The crystal is stretched along [1 0 0], which is z, with its atoms and the other five stresses relaxed. The x axis is along [0 1 0]. The ideal strength is the first peak of the true stress against the engineering strain, along a path that keeps the cell's periodicity and the symmetry that the load leaves. It is an upper bound for a crystal with no defects, and real ones usually fail far below it.", "method": "r²SCAN, PBEsol and RPBE each relaxed the crystal and followed its own path, in VASP 6.6.1 (a patched build), in a cell of 12 atoms with 648 k-points and Methfessel–Paxton smearing of 0.2 eV. All values are from plane waves to 600 eV and the PAW datasets Rh_sv_GW and Si. Stresses were corrected for the basis's Pulay stress. An optimiser of ours relaxed whatever the load's symmetry leaves free, until what was left should change the stress by about 1% or 0.02 GPa, though a point, even the peak, can be some 6% high where the crystal is about to give way. The highest point was then nudged, within that symmetry, and relaxed again more tightly. A fall of under 2% or 0.12 GPa isn't counted as a peak. The peak is the highest calculated point, so its strain can be off by half a step, and its stress can be about 2% low. The runs had no spin, and at the highest stress a start from parallel moments found no lower state. r²SCAN's path was tested near its highest stress, and further back if it was unstable there. The test took the phonons by finite displacements (Phonopy), at the 2 wavevectors of a supercell of 24 atoms with 128 k-points, and long waves in every direction from the elastic constants under that stress. It misses instabilities at other wavevectors, and any that has healed by that strain. Wavevectors are in the conventional cell's reciprocal vectors. There is no spin–orbit coupling, zero-point motion or temperature.", "known_errors": "On the cases calculated so far, the main method missed its check against published measurements, most of them taken from abstracts or at second hand: the limit in tension should be at least the strength of the best whiskers, nanowires and sheets, and was 2.4 times that at the median of 31 axes. But it was over 10% below in 5, mostly fcc metals along [1 1 0], whose measurements are themselves doubtful. Over all, the order was right in 84% of the pairs whose measurements differ by over 30%. In a sample of cases, a finer k-mesh with less smearing moved most peaks by under 1%, but several metals' by up to 7%. Where a curve pauses, the mesh can also decide whether that pause counts as the first peak, and so change the value severalfold. Single points in a second code, our DFT code, on the same structures gave most peak stresses within 2%, and all over 1 GPa within 6%. A metal's first slope is less certain than its peak. ", "peak_stress_GPa": {"r2SCAN": 11.8, "PBEsol": 14.1, "RPBE": 11.1}, "agreement": "The methods span 3 GPa, or 24% of their mean size.", "strain_at_the_peak_percent": {"r2SCAN": 18.8, "PBEsol": 22.5, "RPBE": 20.0}, "how_the_path_ends": {"r2SCAN, PBEsol and RPBE": "The stress passes through a smooth peak."}, "earlier_instability": "In r²SCAN no tested phonon or long wave is clearly unstable at a strain of 17.5%, where the stress is 99% of its highest.", "peak_stress_over_modulus_under_this_load_r2SCAN": 0.126, "unstrained_crystal": {"space_group": "Pnma (62)", "conventional_cell_to_which_the_indices_refer": {"r2SCAN": {"a_ang": 5.464, "b_ang": 3.922, "c_ang": 7.359}, "PBEsol": {"a_ang": 5.357, "b_ang": 3.923, "c_ang": 7.401}, "RPBE": {"a_ang": 5.531, "b_ang": 3.975, "c_ang": 7.447}}, "modulus_under_this_load_from_the_elastic_constants_r2SCAN_GPa": 94, "the_same_from_a_parabola_through_the_path's_first_three_points_r2SCAN_GPa": 88, "structure_r2SCAN": {"cell_ang": [[0.0, 0.0, 5.464], [3.922, 0.0, 0.0], [0.0, 7.359, 0.0]], "atoms_ang": ["Rh 0.980 5.120 0.146", "Rh 2.941 1.440 2.586", "Rh 2.941 2.239 5.318", "Rh 0.980 5.919 2.878", "Rh 0.980 0.514 0.866", "Rh 2.941 4.193 1.866", "Rh 2.941 6.845 4.599", "Rh 0.980 3.166 3.598", "Si 0.980 0.784 3.955", "Si 2.941 4.464 4.241", "Si 2.941 6.575 1.509", "Si 0.980 2.895 1.223"]}}, "path_r2SCAN": {"columns": ["strain_percent", "stress_GPa", "energy_meV_per_atom", "volume_change_percent", "strain_along_x_percent", "strain_along_y_percent", "the_Rh–Rh_bond_that_stretches_most_ang"], "rows": ["0.0 | 0.0 | 0.0 | 0.0 | 0.0 | 0.0 | 2.847", "1.0 | 0.85 | 0.3 | 0.3 | -0.3 | -0.5 | 2.88", "2.5 | 2.03 | 2.1 | 0.7 | -0.6 | -1.1 | 2.929", "5.0 | 3.66 | 7.9 | 1.4 | -1.3 | -2.1 | 3.015", "7.5 | 5.11 | 16.5 | 2.0 | -2.1 | -3.1 | 3.103", "10.0 | 6.67 | 27.9 | 2.6 | -2.9 | -3.9 | 3.19", "12.5 | 8.48 | 42.3 | 3.3 | -3.8 | -4.6 | 3.271", "15.0 | 10.2 | 59.8 | 3.9 | -4.7 | -5.2 | 3.346", "17.5 | 11.7 | 80.1 | 4.7 | -5.4 | -5.8 | 3.416", "18.8 | 11.8 | 90.9 | 5.1 | -5.7 | -6.1 | 3.449", "20.0 | 11.7 | 101.6 | 5.6 | -5.9 | -6.5 | 3.482", "22.5 | 10.4 | 121.4 | 6.6 | -6.3 | -7.1 | 3.547"]}, "tests_of_stability_r2SCAN": {"columns": ["strain_percent", "lowest_phonon", "stiffness_of_the_softest_long_wave_GPa"], "rows": ["17.5 | 1.72 THz at Γ | 8.7"]}, "path_PBEsol_strain_percent_and_stress_GPa": "0.0 -0.02; 1.0 1.28; 2.5 2.91; 5.0 4.8; 7.5 6.16; 10.0 7.19; 12.5 8.44; 15.0 10.1; 17.5 11.8; 20.0 13.4; 21.2 13.9; 22.5 14.1; 23.2 14.1; 23.8 14.0; 24.4 13.9; 25.0 13.6", "path_RPBE_strain_percent_and_stress_GPa": "0.0 -0.01; 1.0 0.82; 2.5 1.91; 5.0 3.35; 7.5 4.59; 10.0 6.0; 12.5 7.66; 15.0 9.25; 17.5 10.6; 18.8 11.0; 20.0 11.1; 21.2 10.7; 22.5 10.2", "at_the_highest_stress_r2SCAN": {"space_group": "Pnma (62)", "stresses_xx_yy_zz_yz_xz_xy_GPa_tension_positive": [0.0, 0.0, 11.8, 0.0, 0.0, 0.0], "bonds_in_the_cell_with_their_lengths_unstrained_and_here_ang": ["4 Rh–Rh: 2.85 to 3.45", "8 Rh–Si: 2.48 to 2.75", "4 Rh–Rh: 2.80 to 3.08", "4 Rh–Si: 2.39 to 2.48", "8 Rh–Rh: 2.80 to 2.90", "8 Rh–Rh: 2.77 to 2.83", "4 Rh–Si: 2.47 to 2.45", "2 more sets", "8 Rh–Si: 2.44 to 2.34", "4 Rh–Si: 2.41 to 2.30", "8 Rh–Si: 2.80 to 2.65"], "structure": {"cell_ang": [[0.0, 0.0, 6.489], [3.699, 0.0, 0.0], [0.0, 6.908, 0.0]], "atoms_ang": ["Rh 0.925 4.596 0.307", "Rh 2.774 1.142 2.937", "Rh 2.774 2.312 6.182", "Rh 0.925 5.766 3.552", "Rh 0.925 0.444 0.916", "Rh 2.774 3.898 2.329", "Rh 2.774 6.464 5.573", "Rh 0.925 3.010 4.160", "Si 0.925 0.858 4.958", "Si 2.774 4.312 4.776", "Si 2.774 6.050 1.531", "Si 0.925 2.596 1.713"]}}, "run_times": ["r²SCAN relaxation of the crystal, in VASP (12 atoms): 3,504 s on 32 vCPUs (AMD EPYC).", "r²SCAN relaxations along the path, in VASP, 4 runs (12 atoms): 1,203 to 1,658 s each on 32 vCPUs (AMD EPYC, Intel Xeon).", "r²SCAN single point at the peak, and a trial of moments, in VASP (12 atoms): 870 s on 32 vCPUs (AMD EPYC).", "r²SCAN phonons and stiffness of the unstrained crystal, in VASP (24 atoms): 9,177 s on 32 vCPUs (AMD EPYC).", "r²SCAN phonons and stiffness of the strained crystal, in VASP (24 atoms): 10,528 s on 32 vCPUs (AMD EPYC).", "PBEsol relaxation of the crystal, in VASP (12 atoms): 692 s on 32 vCPUs (AMD EPYC).", "PBEsol relaxations along the path, in VASP, 3 runs (12 atoms): 1,166 to 1,396 s each on 32 vCPUs (AMD EPYC, Intel Xeon).", "RPBE relaxation of the crystal, in VASP (12 atoms): 520 s on 32 vCPUs (Intel Xeon).", "RPBE relaxations along the path, in VASP, 3 runs (12 atoms): 116 to 1,590 s each on 32 vCPUs (AMD EPYC)."]}